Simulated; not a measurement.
{"formula": "AgTi4S8", "space_group": "C2/m", "property": "orbital make-up of the electronic states", "method": {"name": "r²SCAN, with Löwdin's projections of the states", "program": "our DFT code", "known_error": "In our tests on 61 crystals, our DFT code and VASP agreed within 0.05 eV on a centre and 1 point on a share nine times in ten, but another choice of orbitals often changes a share by 10 to 60% of itself, and typically moves a centre by 0.1 eV, or by 0.3 for an early metal's d and 0.7 for a metal's p."}, "notes": ["Our DFT code projects the states on free atoms' orbitals, made orthogonal by Löwdin's method, and our own script averages over energy, so counts and shares are approximate.", "A shell's centre is the mean energy of the middle 80% of its filled states, over all its element's atoms, and its marks are the means around their 10% and 90% points. Its count includes its share of the bonds, so a formally empty shell has one too.", "Energies are from the Fermi level, and states are counted down to −12 eV, or −17 for Ti 3d and S 3p. A shell may have gaps between its marks, so its centre is a mean and needn't be a level. Weight in a distant band can pull a mark far out, and the centre too.", "Densities of states are of both spins, and are converged to about 5%, except beside narrow peaks and in dips. Those at the Fermi level are averaged over about 0.1 eV, so beside a steep edge they take in its tail.", "The rest of the states lies in shells that aren't named, such as most elements' outer s, or in no orbital, as between the atoms. Most metals' empty p shells aren't projected on, so their neighbours' counts and shares take in part of that weight."], "caution": "The crystal's structure or ground state is in some doubt; see the notes after the results.", "values": {"filled_shells": {"Ag 4d": {"electrons_per_atom": 9.7, "centre_eV": -4.24, "lower_mark_eV": -5.6, "upper_mark_eV": -2.3}, "Ti 3d": {"electrons_per_atom": 2.7, "centre_eV": -3.65, "lower_mark_eV": null, "upper_mark_eV": -1.2}, "S 3p": {"electrons_per_atom": 4.6, "centre_eV": -3.65, "lower_mark_eV": -5.5, "upper_mark_eV": -1.8}}, "states_at_the_fermi_level_per_eV_per_atom": 0.43, "mean_states_per_eV_per_atom_in_ranges_from_the_fermi_level": {"−1.5 to 0 eV": 0.2, "−0.3 to 0 eV": 0.25, "0 to 0.3 eV": 0.63, "0 to 1.5 eV": 0.98}, "shares_at_the_fermi_level_percent": {"Ti 3d": 77, "S 3p": 16, "Ag 4d": 1, "the rest": 6}, "states_at_the_fermi_level_per_eV_per_atom_of_its_element": {"Ag 4d": 0.082, "Ti 3d": 1.08, "S 3p": 0.11}}, "structure": {"cell": {"a": 11.887, "b": 6.87, "c": 8.649, "beta": 132.7}, "sites": [["Ag", "2a", 0, 0, 0], ["Ti", "4h", 0, 0.2554, 0.5], ["Ti", "4i", 0.2541, 0, 0.5052], ["S", "4i", 0.026, 0, 0.7187], ["S", "4i", 0.4718, 0, 0.2747], ["S", "8j", 0.2237, 0.2516, 0.2765]], "relaxed_in": "r²SCAN", "starting_structure": "a guess, made by putting other elements into another crystal's structure, and relaxing or resizing it with learned potentials"}, "ground_state": {"method": "r²SCAN", "program": "our DFT code", "energy_above_hull_meV_per_atom": 0, "magnetic_order": "none"}, "notes_on_the_results": {"notes": ["Part of Ti 3d lies far down, among the s bands, which pull its lower mark down to −8.5 eV, so that isn't given as a value.", "Within 1.5 eV of the Fermi level the density of states, per eV and atom and averaged over about 0.1 eV, is highest (1.94) at +1.25 eV. Within 1.5 eV of the Fermi level it is lowest (0.003) at −0.50 eV.", "The remaining notes are on the crystal's structure and ground state.", "Learned potentials relaxed some other structures of this formula and put them higher, and DFT didn't calculate them, so one may still be lower."]}, "run_times": {"this_property": ["Our DFT code, r²SCAN single point with density of states (13 atoms, 7×7×7 k-mesh, 12×12×12 k-mesh for the density of states): 59 s on 16 vCPUs (AMD EPYC)."]}}